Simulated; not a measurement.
{"capacitor": "A film of tetragonal (P4₂/nmc) HfO₂ (100), 8 cation planes thick, at the polar bulk's lattice, between RuAl(110) electrodes", "model": "It's a periodic stack at 0 K, which starts as one domain with abrupt, coherent interfaces, though the search may move their outermost anions. One slab of the electrode joins the film's top to the next image's bottom, which shorts the capacitor. The cell's area is 78.5 Å², each plane has 6 of the film's cations, and the electrodes are strained onto it. Below, the bulk is a crystal that is held at the film's lattice in the plane, and relaxed across it. Unless a change is named, the film starts stoichiometric, with each face ending in half of a plane of O, one for each outermost cation. The face's indices are those of the fluorite's cube, and the fourfold axis lies in the plane, along the polar bulk's long axis. Polarisation is counted from the cubic fluorite's, with every O kept between its two planes of cations.", "method": "Plane-wave PAW DFT in VASP 6.6.1 at 520 eV, with 2 irreducible k-points, Gaussian smearing of 0.15 eV and no spin. For each face the learned potential PET-MAD proposed structures, from a basin-hopping search of the registry and the outermost atoms' places, at one orientation of the electrode. Where it found several low ones, they were ranked by three DFT steps each, in a film of 6 cation planes whose middle was held as in the bulk. The whole stack's atoms and its third cell vector were then relaxed in r²SCAN+rVV10, with PET-MAD proposing the steps. Every other method is a single point on that structure. A barrier is the distance from the Fermi level to the film's band edge, extrapolated to its outermost cations along the straight line of the electrostatic potential at its middle's atoms, whose slope is the field. In a polar (001) fluorite that line is fitted with a tail from each face, which falls to 31% a plane, so its field is the one that the middle would have without the faces' distortions. r²SCAN+rVV10's edges are those of a crystal that repeats the film's middle, on a Γ-centred mesh and without spin–orbit coupling. Each other method's edges are those, moved by its difference from r²SCAN+rVV10 in the bulk. r²SCAN+rVV10, PBEsol, LDA and RPBE, whose gaps are too small, are each self-consistent in the whole stack, as is TASK, whose gap is wider. The values with HSE06's edges keep r²SCAN+rVV10's potential and Fermi level in the stack. The polarisation is the Berry phase of the crystal that repeats the middle, and the displacement field adds the electrons' response to the film's field, by PBEsol's optical permittivity. A layer's offset is null where it lacks a fifth or more of the bulk's anions. A contact is a pair within 1.2 times the sum of its covalent radii, and isn't a bond where anions lie between two metals.", "known_errors": "These ideal interfaces miss our marks against measured ones, which are rough, oxidised and full of defects. Our 52 barriers with HSE06's edges are a mean of 0.6 eV (28%) off, counting three that we couldn't calculate as wholly wrong, and their changes between electrodes 0.47 eV (94%), with 71% of signs right. In GaN the Fermi level always came out too near the valence band, by up to 1.2 eV. In our own tests, HSE06 in the whole stack differed from its edges alone by a mean of 0.15 eV, and by up to 0.7 (25%). An electrode twice as thick moved two stacks' barriers by up to 0.07 eV (3%), and Quantum ESPRESSO matched VASP's PBEsol barriers to a mean of 0.01 eV (under 1%). These energies have no measured values to be checked against. Faces of nearly the same energy can have very different barriers, and the search can miss a lower one. Between HfO₂, Hf₀.₅Zr₀.₅O₂ and ZrO₂ on one electrode, beyond the usual shift between those films, 30% of the barriers differed by over 0.25 eV (14% of their mean), and the worst by 2.5 eV, which can reverse the change on switching. So such a difference may come from the face that was found, and not from the film or electrode.", "numerical_checks": "The relaxation took 12 DFT points, and left a largest force of 0.023 eV/Å. A single point with spin, repeated with a tighter tolerance as it hadn't settled, ended with moments of up to 0.54 µB, on Ru, and an energy 0.020 eV a cell lower. A finer k-mesh moves PBEsol's barriers by up to 0.007 eV (0.2% of its gap), and the voltage across the film from -0.159 to -0.159 V (by 0%). Spin moves r²SCAN+rVV10's barriers by up to 0.003 eV (0.1% of its gap), and the voltage across the film from -0.180 to -0.181 V (by 1%).", "doubts": ["Some of these results are doubtful; see the notes after them."], "the_film's_bulk": {"lattice": "held at the film's in the plane", "atoms_in_its_cell": 12, "that_cell's_r²SCAN+rVV10_edges_A": [5.221, 5.012, 5.038], "angles_deg": [90.0, 90.0, 90.0], "gaps_eV": {"r²SCAN+rVV10": 5.2, "PBEsol": 4.57, "LDA": 4.48, "RPBE": 4.8, "TASK": 6.04, "HSE06": 6.28}, "the_polar_phase's_r²SCAN+rVV10_polarisation_across_the_film_uC_per_cm2": 54.8, "its_PBEsol_optical_permittivity": 5.0}, "the_electrodes": {"crystal": "CsCl-type RuAl", "face": "RuAl(110)", "r²SCAN+rVV10_bulk_a_b_c_A": [2.981, 2.981, 2.981], "principal_strains_to_fit_the_film_percent": [3.0, 1.1], "atomic_planes": 5, "atoms_in_its_first_plane": {"Al": 6, "Ru": 6}}, "against_the_polar_film": {"about": "Both capacitors have the same atoms and the polar bulk's lattice in the plane, and each has its own lowest interfaces.", "this_film": "Its middle turned polar.", "the_polar_film": "It stays polar, with 109% of the bulk's polarisation across its middle.", "energy_over_the_polar_capacitor_meV_per_formula_unit": {"r²SCAN+rVV10": 23.0, "PBEsol": 22.0, "LDA": 14.0, "RPBE": 36.0, "the_methods_agree_in_sign": "yes", "PBEsol_on_a_finer_k-mesh": 20.0, "r²SCAN+rVV10_with_spin": 23.0}, "the_same_for_the_bulk_crystals_in_that_plane_meV_per_formula_unit": {"r²SCAN+rVV10": 90.0, "PBEsol": 83.0, "LDA": 81.0, "RPBE": 84.0}}, "the_film": {"outcome": "Its middle turned polar.", "between_the_outermost_cation_planes_A": 17.48, "barriers_at_the_bottom_and_top_eV": {"HSE06's edges on r²SCAN+rVV10's line-up": {"for_electrons": [1.99, 1.81], "for_holes": [4.06, 4.24]}, "r²SCAN+rVV10": {"for_electrons": [1.62, 1.44], "for_holes": [3.36, 3.54]}, "PBEsol": {"for_electrons": [1.33, 1.17], "for_holes": [3.01, 3.17]}, "LDA": {"for_electrons": [1.23, 1.08], "for_holes": [3.02, 3.18]}, "RPBE": {"for_electrons": [1.5, 1.33], "for_holes": [3.08, 3.24]}, "TASK": {"for_electrons": [2.05, 1.85], "for_holes": [3.77, 3.96]}, "PBEsol_on_a_finer_k-mesh": {"for_electrons": [1.34, 1.18], "for_holes": [3.01, 3.17]}, "r²SCAN+rVV10_with_spin": {"for_electrons": [1.61, 1.43], "for_holes": [3.36, 3.54]}}, "upward_field_in_the_film_MV_per_cm": {"r²SCAN+rVV10": -1.0, "PBEsol": -0.9, "LDA": -0.9, "RPBE": -0.9, "TASK": -1.1}, "r²SCAN+rVV10_in_the_middle": {"upward_polarisation_of_its_structure_at_no_field_uC_per_cm2": -1.2, "upward_displacement_field_uC_per_cm2": -1.7, "strain_across_the_film_percent": -0.2}, "r²SCAN+rVV10_cation_planes_from_the_bottom": {"height_A": [0.0, 2.38, 5.07, 7.4, 10.09, 12.43, 15.11, 17.48], "cations'_offset_above_their_layer's_anions_A": [null, -0.07, 0.09, -0.09, 0.08, -0.1, 0.07, null], "that_offset_in_the_bulk_A": [0.0, 0.0, 0.0, 0.0, 0.0, 0.0, 0.0, 0.0], "states_at_the_Fermi_level_per_eV_and_cation": [0.11, 0.0055, 0.00048, 3.4e-05, 3.9e-05, 0.00054, 0.0062, 0.092], "nearest_phase_of_each_pair_of_neighbouring_layers": ["polar in the plane", "polar in the plane", "polar in the plane", "polar in the plane", "polar in the plane", "polar in the plane", "polar in the plane"], "cations'_mean_Bader_charge_e": [2.41, 2.65, 2.65, 2.66, 2.65, 2.65, 2.65, 2.42]}, "r²SCAN+rVV10_interfaces": {"bottom": {"outermost_cations_to_the_electrode's_first_plane_A": 2.54, "that_plane's_buckling_A": 0.48, "outermost_non-metals'_heights_beyond_those_cations_A": {"O": [0.91, 0.97, 1.0, 1.12, 1.17, 1.25]}, "contacts_from_the_film_to_the_electrode": [{"pair": "O–Al", "per_nm2": 8.9, "shortest_and_mean_A": [1.81, 1.9]}, {"pair": "O–Ru", "per_nm2": 8.9, "shortest_and_mean_A": [2.17, 2.25]}, {"pair": "Hf–Ru", "per_nm2": 14.0, "shortest_and_mean_A": [2.76, 3.11]}, {"pair": "Hf–Al", "per_nm2": 12.7, "shortest_and_mean_A": [2.92, 3.14]}], "the_film_is_reconstructed_here": "Its atoms under the outermost cations lie up to 0.8 Å from the bulk's sites.", "Bader_charge_of_the_electrode's_nearer_half_e_per_nm2": 2.65, "outermost_non-metals'_mean_Bader_charges_e": {"O": -1.42}, "search": "PET-MAD relaxed 192 structures, and DFT tried 4. In J/m² over the chosen one they had 0.00, 0.06, 0.16, 0.03 in r²SCAN+rVV10, roughly, and 0.00, 0.01, 0.01, 0.03 on PET-MAD."}, "top": {"outermost_cations_to_the_electrode's_first_plane_A": 2.57, "that_plane's_buckling_A": 0.69, "outermost_non-metals'_heights_beyond_those_cations_A": {"O": [1.0, 1.03, 1.05, 1.08, 1.14, 1.15]}, "contacts_from_the_film_to_the_electrode": [{"pair": "O–Al", "per_nm2": 8.9, "shortest_and_mean_A": [1.83, 1.94]}, {"pair": "O–Ru", "per_nm2": 8.9, "shortest_and_mean_A": [2.15, 2.24]}, {"pair": "Hf–Ru", "per_nm2": 11.5, "shortest_and_mean_A": [2.66, 2.99]}, {"pair": "Hf–Al", "per_nm2": 12.7, "shortest_and_mean_A": [3.01, 3.17]}], "the_film_is_reconstructed_here": "Its atoms under the outermost cations lie up to 1.0 Å from the bulk's sites.", "Bader_charge_of_the_electrode's_nearer_half_e_per_nm2": 2.5, "outermost_non-metals'_mean_Bader_charges_e": {"O": -1.4}, "search": "PET-MAD relaxed 192 structures, and DFT tried 4. In J/m² over the chosen one they had 0.00, 0.03, 0.06, 0.17 in r²SCAN+rVV10, roughly, and 0.00, 0.03, 0.05, 0.06 on PET-MAD."}}, "r²SCAN+rVV10_structure": {"formula": "O96Hf48Al30Ru30", "cell_A": [[5.221, 0.0, 0.0], [0.0, 15.035, 0.0], [-0.543, 4.959, 30.867]], "only_these_atoms_are_printed": "those from 0.7 Å inside the outermost cations' planes to 3.7 Å outside", "atoms_x_y_z_A": "Ru 2.88 11.65 -2.79; Al 0.29 4.03 -2.78; Ru 4.80 14.10 -2.69; Al 3.98 1.52 -2.68; Al 2.32 6.31 -2.67; Al 4.01 8.91 -2.53; Ru 1.36 1.59 -2.47; Ru 3.05 3.81 -2.46; Al 2.17 14.28 -2.38; Al 0.31 11.65 -2.34; Ru 1.30 9.34 -2.32; Ru 4.82 6.53 -2.32; O 1.12 3.50 -1.25; O 0.95 13.28 -1.17; O 1.38 6.21 -1.12; O 4.27 11.55 -1.00; O 3.42 14.21 -0.97; O 3.15 9.19 -0.91; Hf 5.21 14.83 -0.05; Hf 5.16 5.00 -0.05; Hf 2.59 2.51 -0.01; Hf 2.61 7.42 0.02; Hf 2.71 12.45 0.02; Hf 4.97 9.89 0.06; Hf 2.36 5.02 17.29; Hf 0.04 2.51 17.35; Hf 2.62 9.73 17.52; Hf 2.34 15.03 17.53; Hf 5.17 7.26 17.61; Hf 5.15 12.41 17.61; O 0.85 9.01 18.49; O 4.00 5.60 18.51; O 1.06 3.83 18.54; O 1.58 6.40 18.57; O 0.75 0.96 18.63; O 3.51 8.15 18.63; Al 3.08 6.61 19.79; Ru 0.93 13.96 19.86; Ru 4.47 4.02 19.90; Al 4.94 9.28 19.91; Ru 4.11 11.58 19.92; Ru 2.58 1.22 19.97; Al 3.54 13.98 20.14; Al 1.51 11.55 20.15; Al 1.90 3.70 20.16; Al 5.03 1.46 20.17; Ru 2.36 9.11 20.17; Ru 0.55 6.66 20.47"}}, "notes_on_the_results": {"doubts": ["In this stack, the film didn't keep its starting state throughout. Its middle turned polar."]}, "run_times": ["r²SCAN+rVV10 relaxation of the film's bulk crystal in VASP, 2 runs (12 atoms): 265 to 678 s each on 32 vCPUs (AMD EPYC).", "r²SCAN+rVV10, PBEsol, LDA, RPBE, TASK band edges of the film's bulk crystal in VASP, 2 runs (12 atoms): 100 to 105 s each on 32 vCPUs (AMD EPYC).", "HSE06 band edges of the film's bulk crystal in VASP, 2 runs (12 atoms): 1,671 to 2,167 s each on 32 vCPUs (AMD EPYC).", "r²SCAN+rVV10 Berry phases and PBEsol optical permittivity of the film's bulk crystal in VASP (12 atoms): 1,045 s on 32 vCPUs (AMD EPYC).", "r²SCAN+rVV10 relaxation of an electrode's bulk crystal in VASP (2 atoms): 301 s on 16 vCPUs (AMD EPYC).", "search for an interface's structure with the learned potential PET-MAD, 4 runs (132 atoms): 588 to 700 s each on 32 vCPUs (AMD EPYC, Intel Xeon).", "first relaxation of a capacitor with the learned potential PET-MAD, 16 runs (168 to 204 atoms): 15 to 32 s each on 8 vCPUs (AMD EPYC, Intel Xeon).", "r²SCAN+rVV10 relaxation of a capacitor in VASP, with steps from PET-MAD, 17 runs (168 to 204 atoms): 1,307 to 5,503 s each on 32 vCPUs (AMD EPYC, Intel Xeon).", "r²SCAN+rVV10 single point of a capacitor in VASP, with Bader charges by critic2, 2 runs (204 atoms): 1,371 to 1,662 s each on 32 vCPUs (AMD EPYC).", "PBEsol, LDA, RPBE single points of a capacitor in VASP, 2 runs (204 atoms): 1,698 s each on 32 vCPUs (AMD EPYC, Intel Xeon).", "PBEsol single point of a capacitor in VASP, 2 runs (204 atoms): 1,322 to 1,514 s each on 32 vCPUs (AMD EPYC).", "r²SCAN+rVV10 single point of a capacitor with spin in VASP, 2 runs (204 atoms): 2,476 to 3,586 s each on 32 vCPUs (AMD EPYC).", "tighter r²SCAN+rVV10 single point of a capacitor with spin in VASP, 2 runs (204 atoms): 3,529 to 3,799 s each on 32 vCPUs (AMD EPYC, Intel Xeon).", "TASK single point of a capacitor in VASP, 2 runs (204 atoms): 1,413 to 1,754 s each on 32 vCPUs (AMD EPYC).", "r²SCAN+rVV10 band edges and Berry phase of a crystal that repeats the film's middle in VASP, 2 runs (12 atoms): 80 to 120 s each on 32 vCPUs (AMD EPYC, Intel Xeon)."]}